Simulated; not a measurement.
{"formula": "BaCuCmSe3", "space_group": "Cmcm", "property": "magnetic ground state among collinear orders", "method": {"name": "r²SCAN+rVV10", "program": "dft", "known_error": "On compounds of Ce, Yb and the actinides in our tests, it told rightly whether a magnet has a net moment or is an antiferromagnet in 29 of 41, and gave moments to 30 of 43 that have no magnetic order."}, "notes": ["The moments are spins alone, and a site's is that within a sphere whose radius is about 0.4 of its atom's shortest bond.", "The values with spin–orbit coupling rest on a further run, with no atom moved and the spins started along c. All the others leave it out.", "Nearly all the compounds of Cm from which the hull is built are copies of like elements' compounds, so a missing competing phase is likelier than usual.", "The gap in r²SCAN+rVV10 is typically 20 to 30% too narrow, by our tests.", "With spin–orbit coupling a gap in r²SCAN+rVV10 is usually too narrow, so it needn't be nearer the real one than the gap without."], "caution": "Some of these results are doubtful; see the notes after them.", "structure": {"cell": {"a": 4.191, "b": 13.918, "c": 10.768}, "sites": [["Ba", "4c", 0, 0.2542, 0.25], ["Cu", "4c", 0, 0.533, 0.25], ["Cm", "4a", 0, 0, 0], ["Se", "4c", 0, 0.9317, 0.25], ["Se", "8f", 0, 0.3632, 0.5657]], "relaxed_in": "r²SCAN+rVV10", "starting_structure": "a guess, made by putting other elements into another crystal's structure, with its cell estimated from like compounds, by learned potentials and a fit to DFT's volumes"}, "values": {"magnetic_order": "antiferromagnetic", "kind_of_order_is_decided_in_this_method": true, "net_moment_μB_per_formula_unit": 0.0, "site_moments_μB": {"Cm": [6.7, -6.7]}, "with_spin_orbit": {"sizes_of_spin_moments_μB": {"Cm": 6.53}}, "without_it_on_the_same_k_points": {"sizes_of_spin_moments_μB": {"Cm": 6.7}}, "list_of_orders": [{"order": "the ground state's order (spins opposed in all of the Cm–Cm pairs at 4.19 Å, all at 5.38 Å and half at 7.27 Å)", "energy_meV_per_magnetic_atom": -4.7}, {"order": "spins opposed in all of the Cm–Cm pairs at 4.19 Å, half at 5.38 Å and half at 7.27 Å", "energy_meV_per_magnetic_atom": -3.8}, {"order": "spins opposed in none of the Cm–Cm pairs at 4.19 Å, all at 5.38 Å and none at 7.27 Å", "energy_meV_per_magnetic_atom": -3.1}, {"order": "spins opposed in none of the Cm–Cm pairs at 4.19 Å, all at 5.38 Å and all at 7.27 Å", "energy_meV_per_magnetic_atom": -3.0}, {"order": "parallel spins", "energy_meV_per_magnetic_atom": 0}]}, "ground_state": {"method": "r²SCAN+rVV10", "program": "dft", "energy_above_hull_meV_per_atom": 0}, "notes_on_the_results": {"notes": ["By their coarse meshes of k-points, the list's energies can be several meV off.", "Spins are opposed in all of the Cm–Cm pairs at 4.19 Å and in all at 5.38 Å. The spins form alternating (112) layers, 3.2 Å apart. The pairs that Se bridges at over 140° are Cm–Se–Cm at 5.38 Å (141°), all opposed.", "This is the lowest state found from nine collinear starts. The list's distances and energies, per Cm, are from rougher runs with fewer k-points, on the structure relaxed from parallel spins. With the full k-points, and relaxed only where that promised a gain, this state lies 4.7 meV per Cm below parallel spins. Relaxing this order promised next to no gain, so its structure is the one to which the parallel start relaxed. The list leaves out further states, from −2.8 up.", "The ground state's band edges weren't searched for again with spin–orbit coupling, so its gap with that may be too wide."]}}